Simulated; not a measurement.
{"material": "C2/m TaSb₂(10-1) on Pnma MoO₃(100)", "family": "metals on semiconductors and insulators", "design": {"substrate": "MoO3", "film": "TaSb2", "fit": 1}, "method": "One abrupt interface between two stoichiometric slabs in vacuum, at 0 K, with the film strained to the substrate. Indices are on the axes of each space group's standard setting. Each crystal was relaxed beforehand in r²SCAN+rVV10 in VASP. The learned potential PET-MAD ranked its faces and endings, and with D3 chose the arrangement, and but for magnetic metals and some other magnets set the film's thinning and inner displacements and each slab's far face, which DFT holds as they are. r²SCAN+rVV10 in our DFT code (PAW, 480 eV, dipole correction) relaxed up to 6 Å on each side of the interface, and the same atoms of each slab alone, for up to three pairs of endings. The values are those of the pair with the highest work of separation less the cost of its two cuts, which is the potential's less what the bare slabs gain in DFT. Band edges are those of the unstrained bulk crystals in HSE06, plus any spin–orbit shift from r²SCAN in VASP, lined up by the atoms' potentials in each slab's middle, and followed to the interface along any field there.", "check_against_measurements": {"summary": "The barriers were compared with published measurements on 249 pairs, whatever face was measured and with a pair's two barriers related by its measured gap, and were 0.45 eV off for electrons and 0.53 for holes (root mean square), with the largest misses on wide gaps. Their differences between two substrates under one metal beat predicting none, though for electrons only narrowly without the gaps of over 5 eV, but those between two metals on one substrate didn't: they were 0.44 eV off against 0.38, though 70% of those measured at 0.2 eV or more had the right sign. The works were compared with those of 62 pairs, mostly from liquid drops on ceramics or glass and then raised by 28% (the median by which the solid metals' calculated surface energies exceed their liquids' measured surface tensions), and were 0.76 J/m² too high on average, most of all on nitrides, SiC and diamond, and their differences were worse than predicting none (1.04 against 0.54 J/m²). The dipole is unchecked. Where two metals' barriers were calculated to differ by 0.65 eV or more, the measured difference was typically a third of that, so a ranking of metals is the calculation's, and may not hold in real contacts. The 25 electron barriers that were calculated at 0.6 eV or less, with 1.5 eV or more for holes, were 0.5 eV too low on average. About a fifth of the library was added after this comparison: most of its magnets, ordered alloys and semimetals, every crystal of over 24 atoms, and those with Pr, Nd or a noble gas. Eleven electron barriers with those metals, seven of them Cr's, were then 0.77 eV off, or 0.43 without Cr on BN, which was 2.2 eV too low. Three more were stopped unfinished.", "properties": {"electron barrier": {"bar": "missed, with an error in a change of substrate of 0.63 eV, against a bar of 0.40 and 1.31 for predicting no change", "least_change_taken_as_resolved": "0.65 eV"}, "hole barrier": {"bar": "missed, with an error in a change of substrate of 0.80 eV, against a bar of 0.40 and 1.71 for predicting no change", "least_change_taken_as_resolved": "0.8 eV"}}, "failed": {"a barrier's change between two metals on one substrate": "an error of 0.44 eV, against a bar of 0.40 and 0.38 for predicting no change", "work of separation": "an error in a change of 1.04 J/m², against a bar of 0.45 and 0.54 for predicting no change"}}, "known_limit": "Against measurements of liquid metals on crystals with a gap, this method's works of separation did worse than predicting no change. They are those of ideal, clean faces, and can be many times the measured ones, above all on diamond, SiC and nitrides.", "warnings": ["Nothing tests how far the two crystals would react in time, or whether this interface could be grown. Other faces, endings or oxygen contents can give very different values."], "caution": "Some of these results are doubtful; see the notes after them.", "substrate": {"formula": "MoO3", "space_group": "Pnma", "lattice_lengths_A": [13.616, 3.687, 3.901], "face": "(100)", "cells_in_the_ending": 1, "outer_planes_before_relaxing": "O, MoO at 1.8 Å, O at 2.2 Å", "on_the_relaxed_bare_face": "each element's outermost atom lies at a depth of 0.0 Å for O and 1.7 Å for Mo", "hse06_gap_eV": 3.2, "r2scan_rvv10_gap_without_spin_orbit_coupling_eV": 2.25, "spin_orbit_coupling_included": true, "bare_ionisation_energy_eV": 9.55, "bare_electron_affinity_eV": 6.35}, "film": {"formula": "TaSb2", "space_group": "C2/m", "lattice_lengths_A": [10.245, 3.672, 8.328], "face": "(10-1)", "cells_in_the_ending": 1, "outer_planes_before_relaxing": "Sb, Sb at 0.7 Å, Ta at 1.3 Å, Ta at 1.9 Å", "on_the_relaxed_bare_face": "each element's outermost atom lies at a depth of 0.0 Å for Sb and 1.3 Å for Ta", "note": "The lattice lengths are the unstrained crystal's, and the bare levels the strained film's.", "bare_work_function_eV": 4.85}, "fit": "2 cells of TaSb₂(10-1) on 5 of MoO₃(100), with [010] along [010], in 71.9 Å² and 156 atoms; the film is strained by +4.1% and +0.4% in the plane and −1.1% along its normal", "values": {"electron_barrier_eV": 0.29, "hole_barrier_eV": 2.92, "work_of_separation_J_per_m2": 0.47, "shortest_distance_across_A": 2.01, "interface_dipole_eV": -1.79}, "standard_errors": {"electron_barrier_eV": 0.2, "hole_barrier_eV": 0.2, "interface_dipole_eV": 0.2}, "definitions": {"electron_barrier_eV": "The substrate's conduction edge less the Fermi level.", "hole_barrier_eV": "The Fermi level less the substrate's valence edge.", "work_of_separation_J_per_m2": "The energy to part the interface into two relaxed slabs, with the film still strained.", "shortest_distance_across_A": "The shortest distance between an atom of the substrate and one of the film.", "interface_dipole_eV": "How far joining raises the film's levels against the substrate's, from where a common vacuum level puts them.", "standard_errors": "Rough allowances for tied endings, a field in a slab, charge in r²SCAN's bands or a semimetal's gap on the k-mesh. They aren't statistical, and leave out the method's own error."}, "search": ["the learned potential PET-MAD, with D3's dispersion, relaxed 32 placings, and has a work of separation of 0.78 J/m² for this one", "MoO₃ ends, before relaxing and in one cell of its face, in O, MoO at 1.8 Å, O at 2.2 Å", "TaSb₂ ends, before relaxing and in one cell of its face, in Sb, Sb at 0.7 Å, Ta at 1.3 Å, Ta at 1.9 Å"], "other_endings": [], "bonding": "shortest distance across 2.01 Å (Ta–O, the film's atom first); contacts within 1.17 times their covalent radii and 0.7 Å of both atoms' shortest: Ta–O 4.2 per nm² at 2.01–2.20 Å", "structure": {"cell_A": [[3.687, 0.0, 0.0], [0.0, 19.507, 0.0], [0.0, 0.0, 44.8]], "symbols": "O Mo O O O O Mo O O Mo O O O O Mo O O Mo O O O O Mo O O Mo O O O O Mo O O Mo O O O O Mo O O Mo O O O O Mo O O Mo O O O O Mo O O Mo O O O O Mo O O Mo O O O O Mo O O Mo O O O O Mo O O Mo O O O O Mo O O Mo O O O O Mo O O Mo O O O O Mo O O Mo O O O O Mo O O Mo O O O O Mo O Sb Sb Ta Ta Sb Sb Sb Sb Ta Ta Sb Sb Sb Sb Ta Ta Sb Sb Sb Sb Ta Ta Sb Sb Sb Sb Ta Ta Sb Sb Sb Sb Ta Ta Sb Sb", "substrate_atoms": 120, "positions_from_the_learned_potential_A": [[0.92, 0.11, 6.64], [0.92, 0.28, 8.3], [0.92, 2.02, 8.51], [2.76, 19.49, 8.84], [0.92, 3.9, 10.68], [2.76, 1.88, 10.98], [2.76, 3.61, 11.2], [2.77, 3.77, 12.87], [0.92, 1.82, 13.46], [0.92, 1.65, 15.13], [0.92, 3.82, 15.35], [2.77, 1.95, 15.66], [0.92, 1.95, 17.48], [2.77, 0.08, 17.79], [2.77, 2.25, 18.01], [2.77, 2.08, 19.68], [0.92, 0.13, 20.27], [0.92, 0.32, 21.92], [0.92, 2.06, 22.18], [2.77, 0.03, 22.45], [0.92, 3.81, 24.62], [2.76, 1.85, 24.5], [2.77, 3.51, 25.0], [2.77, 3.26, 26.79], [0.92, 4.01, 6.64], [0.92, 4.18, 8.3], [0.92, 5.92, 8.51], [2.76, 3.89, 8.84], [0.92, 7.8, 10.68], [2.76, 5.78, 10.98], [2.76, 7.51, 11.2], [2.77, 7.67, 12.87], [0.92, 5.72, 13.46], [0.92, 5.55, 15.13], [0.92, 7.72, 15.35], [2.77, 5.85, 15.66], [0.92, 5.85, 17.48], [2.77, 3.98, 17.79], [2.77, 6.15, 18.01], [2.77, 5.99, 19.68], [0.92, 4.04, 20.27], [0.92, 4.16, 21.93], [0.92, 5.91, 22.22], [2.77, 3.92, 22.58], [0.92, 7.72, 24.51], [2.77, 5.64, 24.83], [2.77, 7.41, 24.81], [2.76, 7.52, 26.6], [0.92, 7.92, 6.64], [0.92, 8.09, 8.3], [0.92, 9.82, 8.51], [2.76, 7.79, 8.84], [0.92, 11.71, 10.68], [2.76, 9.68, 10.98], [2.76, 11.41, 11.2], [2.77, 11.57, 12.87], [0.92, 9.62, 13.46], [0.92, 9.45, 15.13], [0.92, 11.62, 15.35], [2.77, 9.75, 15.66], [0.92, 9.75, 17.48], [2.77, 7.89, 17.79], [2.77, 10.05, 18.01], [2.77, 9.89, 19.68], [0.92, 7.94, 20.27], [0.92, 8.05, 21.92], [0.92, 9.79, 22.2], [2.77, 7.76, 22.6], [0.92, 11.69, 24.41], [2.77, 9.62, 24.78], [2.77, 11.36, 24.9], [2.77, 11.59, 26.58], [0.92, 11.82, 6.64], [0.92, 11.99, 8.3], [0.92, 13.72, 8.51], [2.76, 11.69, 8.84], [0.92, 15.61, 10.68], [2.76, 13.58, 10.98], [2.76, 15.31, 11.2], [2.77, 15.47, 12.87], [0.92, 13.52, 13.46], [0.92, 13.36, 15.13], [0.92, 15.52, 15.35], [2.77, 13.65, 15.66], [0.92, 13.66, 17.48], [2.77, 11.79, 17.79], [2.77, 13.95, 18.01], [2.77, 13.79, 19.68], [0.92, 11.84, 20.27], [0.92, 12.0, 21.93], [0.92, 13.73, 22.18], [2.77, 11.71, 22.52], [0.92, 15.72, 24.3], [2.77, 13.73, 24.83], [2.77, 15.46, 24.68], [2.77, 16.03, 26.43], [0.92, 15.72, 6.64], [0.92, 15.89, 8.3], [0.92, 17.62, 8.51], [2.76, 15.59, 8.84], [0.92, 0.0, 10.68], [2.76, 17.49, 10.98], [2.76, 19.21, 11.2], [2.77, 19.37, 12.87], [0.92, 17.42, 13.46], [0.92, 17.26, 15.13], [0.92, 19.42, 15.35], [2.77, 17.56, 15.66], [0.92, 17.56, 17.48], [2.77, 15.69, 17.79], [2.77, 17.86, 18.01], [2.77, 17.69, 19.68], [0.92, 15.74, 20.27], [0.92, 15.9, 21.92], [0.92, 17.64, 22.14], [2.77, 15.59, 22.54], [0.92, 0.03, 24.23], [2.77, 17.55, 24.44], [2.77, 19.28, 24.68], [2.77, 19.47, 26.38], [0.92, 12.4, 38.16], [0.92, 8.57, 37.64], [2.77, 10.54, 36.76], [2.77, 13.59, 36.22], [0.92, 6.15, 35.95], [0.92, 11.81, 34.93], [2.77, 9.0, 34.35], [2.77, 14.75, 33.63], [0.92, 7.13, 33.08], [0.92, 10.22, 32.48], [2.77, 12.37, 32.07], [2.76, 8.38, 31.18], [0.92, 5.63, 30.43], [0.92, 11.29, 29.82], [2.76, 13.46, 29.53], [2.76, 7.14, 28.59], [0.92, 9.21, 28.03], [0.92, 14.06, 27.59], [0.92, 2.65, 38.16], [0.92, 18.32, 37.64], [2.77, 0.78, 36.76], [2.77, 3.84, 36.22], [0.92, 15.9, 35.95], [0.92, 2.06, 34.93], [2.77, 18.76, 34.35], [2.77, 5.0, 33.63], [0.92, 16.88, 33.08], [0.92, 0.58, 32.33], [2.77, 2.76, 31.76], [2.76, 18.13, 31.14], [0.92, 15.35, 30.59], [0.93, 1.55, 29.51], [2.77, 3.78, 28.94], [2.76, 16.25, 28.37], [0.92, 18.33, 28.23], [0.92, 5.31, 27.45]], "relaxed_positions_A": [[0.92, 0.11, 6.64], [0.92, 0.28, 8.3], [0.92, 2.02, 8.51], [2.76, 19.49, 8.84], [0.92, 3.9, 10.68], [2.76, 1.88, 10.98], [2.76, 3.61, 11.2], [2.77, 3.77, 12.87], [0.92, 1.82, 13.46], [0.92, 1.65, 15.13], [0.92, 3.82, 15.35], [2.77, 1.95, 15.66], [0.92, 1.95, 17.48], [2.77, 0.08, 17.79], [2.77, 2.25, 18.01], [2.77, 2.08, 19.68], [0.92, 0.13, 20.27], [0.92, 0.32, 21.92], [0.92, 2.07, 22.14], [2.77, 0.07, 22.43], [0.92, 3.79, 24.43], [2.76, 1.85, 24.52], [2.76, 3.58, 24.95], [2.76, 3.27, 26.73], [0.92, 4.01, 6.64], [0.92, 4.18, 8.3], [0.92, 5.92, 8.51], [2.76, 3.89, 8.84], [0.92, 7.8, 10.68], [2.76, 5.78, 10.98], [2.76, 7.51, 11.2], [2.77, 7.67, 12.87], [0.92, 5.72, 13.46], [0.92, 5.55, 15.13], [0.92, 7.72, 15.35], [2.77, 5.85, 15.66], [0.92, 5.85, 17.48], [2.77, 3.98, 17.79], [2.77, 6.15, 18.01], [2.77, 5.99, 19.68], [0.92, 4.04, 20.27], [0.92, 4.17, 21.94], [0.92, 5.95, 22.17], [2.76, 3.96, 22.56], [0.92, 7.81, 24.35], [2.76, 5.7, 24.71], [2.76, 7.47, 24.73], [2.76, 7.53, 26.52], [0.92, 7.92, 6.64], [0.92, 8.09, 8.3], [0.92, 9.82, 8.51], [2.76, 7.79, 8.84], [0.92, 11.71, 10.68], [2.76, 9.68, 10.98], [2.76, 11.41, 11.2], [2.77, 11.57, 12.87], [0.92, 9.62, 13.46], [0.92, 9.45, 15.13], [0.92, 11.62, 15.35], [2.77, 9.75, 15.66], [0.92, 9.75, 17.48], [2.77, 7.89, 17.79], [2.77, 10.05, 18.01], [2.77, 9.89, 19.68], [0.92, 7.94, 20.27], [0.92, 8.05, 21.93], [0.92, 9.82, 22.18], [2.76, 7.83, 22.57], [0.92, 11.82, 24.37], [2.76, 9.77, 24.76], [2.76, 11.51, 24.87], [2.76, 11.75, 26.56], [0.92, 11.82, 6.64], [0.92, 11.99, 8.3], [0.92, 13.72, 8.51], [2.76, 11.69, 8.84], [0.92, 15.61, 10.68], [2.76, 13.58, 10.98], [2.76, 15.31, 11.2], [2.77, 15.47, 12.87], [0.92, 13.52, 13.46], [0.92, 13.36, 15.13], [0.92, 15.52, 15.35], [2.77, 13.65, 15.66], [0.92, 13.66, 17.48], [2.77, 11.79, 17.79], [2.77, 13.95, 18.01], [2.77, 13.79, 19.68], [0.92, 11.84, 20.27], [0.92, 11.98, 21.94], [0.92, 13.73, 22.15], [2.77, 11.75, 22.56], [0.92, 15.7, 24.2], [2.77, 13.85, 24.82], [2.77, 15.62, 24.73], [2.77, 16.1, 26.47], [0.92, 15.72, 6.64], [0.92, 15.89, 8.3], [0.92, 17.62, 8.51], [2.76, 15.59, 8.84], [0.92, 0.0, 10.68], [2.76, 17.49, 10.98], [2.76, 19.21, 11.2], [2.77, 19.37, 12.87], [0.92, 17.42, 13.46], [0.92, 17.26, 15.13], [0.92, 19.42, 15.35], [2.77, 17.56, 15.66], [0.92, 17.56, 17.48], [2.77, 15.69, 17.79], [2.77, 17.86, 18.01], [2.77, 17.69, 19.68], [0.92, 15.74, 20.27], [0.92, 15.91, 21.93], [0.92, 17.65, 22.11], [2.77, 15.63, 22.51], [0.92, -0.02, 24.19], [2.76, 17.59, 24.42], [2.77, 19.39, 24.71], [2.77, 19.48, 26.41], [0.92, 12.35, 38.12], [0.92, 8.52, 37.6], [2.77, 10.48, 36.72], [2.76, 13.54, 36.18], [0.92, 6.09, 35.92], [0.92, 11.76, 34.89], [2.76, 8.95, 34.31], [2.77, 14.7, 33.59], [0.92, 7.08, 33.04], [0.92, 10.2, 32.45], [2.76, 12.34, 32.01], [2.76, 8.34, 31.14], [0.92, 5.62, 30.36], [0.92, 11.12, 29.77], [2.76, 13.26, 29.39], [2.76, 7.09, 28.54], [0.92, 9.2, 27.81], [0.92, 14.15, 27.51], [0.92, 2.6, 38.12], [0.92, 18.27, 37.6], [2.77, 0.73, 36.72], [2.76, 3.79, 36.18], [0.92, 15.85, 35.92], [0.92, 2.01, 34.89], [2.76, 18.71, 34.31], [2.77, 4.95, 33.59], [0.92, 16.83, 33.04], [0.92, 0.52, 32.28], [2.76, 2.7, 31.69], [2.76, 18.06, 31.12], [0.92, 15.18, 30.53], [0.92, 1.52, 29.46], [2.76, 3.77, 28.87], [2.76, 16.25, 28.48], [0.92, 18.34, 28.25], [0.92, 5.33, 27.33]], "largest_force_eV_per_A": 0.068}, "notes_on_the_results": {"warnings": ["The Fermi level has reached r²SCAN's own conduction band, whose carriers hold it back, so the barriers are less sure. The edges are read just behind the relaxed atoms.", "TaSb₂ has few states at its Fermi level, which its faces, strain or doping can therefore move, and it's calculated without spin–orbit coupling."]}, "run_times": ["structure search with the learned potential PET-MAD and D3 (156 atoms): 345 s on 16 vCPUs (Intel Xeon).", "r²SCAN+rVV10 potentials and edges of a bulk crystal in our DFT code (16 atoms): 6 s on 16 vCPUs (AMD EPYC).", "HSE06 band edges of a bulk crystal in our DFT code (16 atoms): 13 s on 16 vCPUs (Intel Xeon).", "r²SCAN+rVV10 relaxation of a slab in our DFT code, 3 runs (36 to 156 atoms): 89 to 1,759 s each on 16 vCPUs (Intel Xeon).", "r²SCAN+rVV10 single point of a slab in our DFT code, 2 runs (120 to 156 atoms): 311 to 553 s each on 60 vCPUs (Intel Xeon).", "r²SCAN+rVV10 single point of a slab in our DFT code (36 atoms): 98 s on 16 vCPUs (Intel Xeon)."]}